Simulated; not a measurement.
{"series": "Adsorption of SiH3(NMe2) on monoclinic ZrO₂(001)", "what_changes": "how the surface is ended", "about": "These values are gathered from the members' own records, and the series may have further members that aren't given here. A pair of members is compared in the methods that have both. The methods disagree on it if two put it in opposite orders, each by more than any stated margin, and it's otherwise too close to tell if one is within that margin. Signs are counted likewise. A percentage is null where the mean size is within the margin. Agreement between methods doesn't show that they're right.", "quantities": [{"quantity": "adsorption energy, in eV", "methods_and_checks": ["Plane-wave PAW DFT, with one adsorbate in a periodic slab's cell. A learned potential proposed the poses, r²SCAN+rVV10 relaxed the best, and the other functionals took its lowest structure, which they relaxed again on metals and left as it was elsewhere, so another form may be lower in them. Each value is for the lowest structure found in which the adsorbate stays whole, counted from the clean slab and the free adsorbate, and is negative for binding. A member that reacted in every start, or in effect in its lowest structure, is missing. Reactions weren't searched for and no barrier was calculated, so a member with no remark on a lower product may be only metastable too. Members can also differ in their cell, as each one's coverage shows, and unlike surfaces in their slab's thickness and in how fully they're ended."], "members": [{"member": "bare monoclinic ZrO₂(001)", "note": "0.9 per nm²; N bonded to the surface's Zr at 2.31 Å; counted from a metastable form of the clean slab; the search also met a lower product of a reaction, at -2.77 eV in r²SCAN+rVV10; its class is unchecked against measurements", "r²SCAN+rVV10": -2.14, "rev-vdW-DF2": -1.64, "RPBE-D3": -1.26, "HSE06-D3": -2.39, "ωB97M-V": -2.18}, {"member": "fluorinated monoclinic ZrO₂(001), with 7.5 bridging F per nm²", "note": "0.9 per nm²; N bonded to the surface's Zr at 2.46 Å; its class is unchecked against measurements", "r²SCAN+rVV10": -1.25, "rev-vdW-DF2": -1.05, "RPBE-D3": -0.99, "HSE06-D3": -1.3, "ωB97M-V": -1.34}, {"member": "hydroxylated monoclinic ZrO₂(001), with 7.5 bridging OH per nm²", "note": "0.9 per nm²; Si bonded to the surface's O at 1.72 Å, hydrogen-bonded; the search also met a lower product of a reaction, at -1.29 eV in r²SCAN+rVV10; its class is unchecked against measurements", "r²SCAN+rVV10": -0.91, "rev-vdW-DF2": -0.69, "RPBE-D3": -0.55, "HSE06-D3": -1.09, "ωB97M-V": -0.87}], "agreement": {"margin": 0.05, "all methods": {"on_each_member's_sign": {"agree": 3, "disagree": 0}, "on_each_pair's_order": {"agree": 3, "disagree": 0}}, "rev-vdW-DF2 against r²SCAN+rVV10": {"on_each_member's_sign": {"agree": 3, "disagree": 0}, "on_each_pair's_order": {"agree": 3, "disagree": 0}, "mean_difference": 0.307, "mean_absolute_difference_as_percent_of_the_mean_size": 21.4, "mean_absolute_difference_in_changes_between_members_as_percent_of_their_mean_size": 24.4}, "RPBE-D3 against r²SCAN+rVV10": {"on_each_member's_sign": {"agree": 3, "disagree": 0}, "on_each_pair's_order": {"agree": 3, "disagree": 0}, "mean_difference": 0.5, "mean_absolute_difference_as_percent_of_the_mean_size": 34.9, "mean_absolute_difference_in_changes_between_members_as_percent_of_their_mean_size": 50.4}, "HSE06-D3 against r²SCAN+rVV10": {"on_each_member's_sign": {"agree": 3, "disagree": 0}, "on_each_pair's_order": {"agree": 3, "disagree": 0}, "mean_difference": -0.16, "mean_absolute_difference_as_percent_of_the_mean_size": 11.2, "mean_absolute_difference_in_changes_between_members_as_percent_of_their_mean_size": 16.3}, "ωB97M-V against r²SCAN+rVV10": {"on_each_member's_sign": {"agree": 3, "disagree": 0}, "on_each_pair's_order": {"agree": 3, "disagree": 0}, "mean_difference": -0.03, "mean_absolute_difference_as_percent_of_the_mean_size": 4.0, "mean_absolute_difference_in_changes_between_members_as_percent_of_their_mean_size": 10.6}}}]}